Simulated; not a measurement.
{"series": "Local modes of Zn_Si–H_i in silicon, by charge", "what_changes": "the charge", "about": "These values are gathered from the members' own records, and the series may have further members that aren't given here. A pair of members is compared in the methods that have both. The methods disagree on it if two put it in opposite orders, each by more than any stated margin, and it's otherwise too close to tell if one is within that margin. Signs are counted likewise. A percentage is null where the mean size is within the margin. Agreement between methods doesn't show that they're right.", "quantities": [{"quantity": "the harmonic wavenumber of the highest local vibrational mode of the defect's light atoms and their neighbours, in cm⁻¹", "methods_and_checks": ["Plane-wave PAW DFT in VASP, by finite displacements, in cells of 64 to 224 sites. Each method relaxes the defect itself, on one fixed lattice. A mode counts as local only outside the host's phonon bands, so a defect with none may still vibrate faster than one whose mode lies in a gap between them. Another method's value is for the mode that is highest in r²SCAN, though it may not be that method's own highest. It's r²SCAN's value times their ratio, which may be from a smaller cell or fewer k-points. A small v is a vacancy. For modes of H, r²SCAN passed a check against 43 measured lines, mostly stretches, in Si, Ge, III–V and II–VI compounds and oxides. Taking the anharmonic fundamental where one is given, it was 3.3% off on average and 12% at worst, and its changes between defects in one host were 15% off, with the right sign in all 61 that were over 3%. Ten of those stretches have only a harmonic value, which was 5% too high on average. With the same anharmonic shifts, HSE06 was about 4% off (mostly too high), PBEsol 6% (mostly too low) and RPBE 3%."], "members": [{"member": "-1", "note": "In r²SCAN it lies 327% above the host's phonon bands. The light atom with the largest share is H (98%), which is nearest to Si at 1.50 Å and Zn at 1.72 Å.", "r²SCAN": 2217.0, "HSE06": 2236.0, "PBEsol": 1864.0, "RPBE": 2059.0}, {"member": "0", "note": "In r²SCAN it lies 340% above the host's phonon bands. The light atom with the largest share is H (98%), which is nearest to Si at 1.49 Å and Zn at 1.72 Å. A small gap between its levels may soften it.", "r²SCAN": 2285.0, "HSE06": 2306.0, "PBEsol": 1927.0, "RPBE": 2142.0}], "agreement": {"margin": 10.0, "all methods": {"on_each_member's_sign": {"agree": 2, "disagree": 0}, "on_each_pair's_order": {"agree": 1, "disagree": 0}}, "HSE06 against r²SCAN": {"on_each_member's_sign": {"agree": 2, "disagree": 0}, "on_each_pair's_order": {"agree": 1, "disagree": 0}, "mean_difference": 20.0, "mean_absolute_difference_as_percent_of_the_mean_size": 0.9, "mean_absolute_difference_in_changes_between_members_as_percent_of_their_mean_size": 2.9}, "PBEsol against r²SCAN": {"on_each_member's_sign": {"agree": 2, "disagree": 0}, "on_each_pair's_order": {"agree": 1, "disagree": 0}, "mean_difference": -356.0, "mean_absolute_difference_as_percent_of_the_mean_size": 15.8, "mean_absolute_difference_in_changes_between_members_as_percent_of_their_mean_size": 7.4}, "RPBE against r²SCAN": {"on_each_member's_sign": {"agree": 2, "disagree": 0}, "on_each_pair's_order": {"agree": 1, "disagree": 0}, "mean_difference": -150.0, "mean_absolute_difference_as_percent_of_the_mean_size": 6.7, "mean_absolute_difference_in_changes_between_members_as_percent_of_their_mean_size": 22.1}}}]}